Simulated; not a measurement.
{"material": "Fm-3m Mg₂Ge(110) on Pnma YScO₃(100)", "family": "junctions of semiconductors and insulators", "design": {"substrate": "YScO3", "film": "Mg2Ge", "fit": 1}, "method": "One abrupt interface between two stoichiometric slabs in vacuum, at 0 K, with the film strained to the substrate. Indices are on the axes of each space group's standard setting. Each crystal was relaxed beforehand in r²SCAN+rVV10 in VASP. The learned potential PET-MAD ranked its faces and endings, and with D3 chose the arrangement, and but for magnetic metals and some other magnets set the film's thinning and inner displacements and each slab's far face, which DFT holds as they are. r²SCAN+rVV10 in our DFT code (PAW, 480 eV, dipole correction) relaxed up to 6 Å on each side of the interface, and the same atoms of each slab alone, for up to three pairs of endings. The values are those of the pair with the highest work of separation less the cost of its two cuts, which is the potential's less what the bare slabs gain in DFT. Band edges are those of the unstrained bulk crystals in HSE06, plus any spin–orbit shift from r²SCAN in VASP, lined up by the atoms' potentials in each slab's middle, and followed to the interface along any field there.", "check_against_measurements": {"summary": "The valence offsets were compared with published measurements on 103 pairs, whatever face was measured, and the conduction offsets on 40, many of them derived from measured gaps. They were 0.91 and 0.93 eV off (root mean square). Half of the valence offsets were within 0.38 eV, but 19 missed by over 1 eV, and the worst by 3.9 eV. Sorted afterwards, those with a face that is said to be made neutral by a partly filled plane, or with a warning of a field, did no better than predicting no change, and those with a gap of over 6 eV were about 1.2 eV off. The work and the dipole are unchecked. About a fifth of the library was added after this comparison: most of its magnets, ordered alloys and semimetals, every crystal of over 24 atoms, and those with Pr, Nd or a noble gas.", "properties": {"valence offset": {"bar": "missed, with a mean error in a change of 0.92 eV, against a bar of 0.35 and 1.76 for predicting no change", "least_change_taken_as_resolved": "0.95 eV"}, "conduction offset": {"bar": "missed, with a mean error in a change of 0.70 eV, against a bar of 0.35 and 1.42 for predicting no change", "least_change_taken_as_resolved": "0.95 eV"}}}, "known_limit": "Our DFT code often warns that a k-mesh, which is shifted off Γ, lacks the crystal's symmetry. For 107 bulk crystals with that warning, the HSE06 gaps were within 0.1 eV of VASP's. Its effect on the slabs is untested.", "warnings": ["Nothing tests how far the two crystals would react in time, or whether this interface could be grown. Other faces, endings or oxygen contents can give very different values."], "substrate": {"formula": "YScO3", "space_group": "Pnma", "lattice_lengths_A": [5.715, 7.888, 5.417], "face": "(100)", "cells_in_the_ending": 1, "outer_planes_before_relaxing": "O₂, YO at 0.8 Å, Sc₂ at 1.1 Å, YO at 1.4 Å", "on_the_relaxed_bare_face": "each element's outermost atom lies at a depth of 0.0 Å for O, 0.7 Å for Y and 0.9 Å for Sc", "hse06_gap_eV": 6.3, "r2scan_rvv10_gap_without_spin_orbit_coupling_eV": 5.03, "spin_orbit_coupling_included": true, "bare_ionisation_energy_eV": 7.09, "bare_electron_affinity_eV": 0.79}, "film": {"formula": "Mg2Ge", "space_group": "Fm-3m", "lattice_lengths_A": [6.343, 6.343, 6.343], "face": "(110)", "cells_in_the_ending": 1, "outer_planes_before_relaxing": "Mg₂Ge, Mg₂Ge at 2.2 Å", "on_the_relaxed_bare_face": "each element's outermost atom lies at a depth of 0.0 Å for Ge and 0.1 Å for Mg", "note": "The lattice lengths are the unstrained crystal's, and the bare levels the strained film's.", "hse06_gap_eV": 0.42, "r2scan_rvv10_gap_without_spin_orbit_coupling_eV": 0.39, "spin_orbit_coupling_included": true, "bare_ionisation_energy_eV": 4.11, "bare_electron_affinity_eV": 3.69}, "fit": "3 cells of Mg₂Ge(110) on 2 of YScO₃(100), with [1-1-2] along [010], in 85.5 Å² and 230 atoms; the film is strained by +1.6% and −1.4% in the plane and +0.2% along its normal", "values": {"valence_offset_eV": 4.16, "conduction_offset_eV": -1.73, "work_of_separation_J_per_m2": 1.23, "shortest_distance_across_A": 1.99, "interface_dipole_eV": 1.17, "alignment": "straddling (type I), with the lower conduction edge in Mg₂Ge and the higher valence edge in Mg₂Ge"}, "standard_errors": {}, "definitions": {"valence_offset_eV": "The film's valence edge less the substrate's.", "conduction_offset_eV": "The film's conduction edge less the substrate's.", "work_of_separation_J_per_m2": "The energy to part the interface into two relaxed slabs, with the film still strained.", "shortest_distance_across_A": "The shortest distance between an atom of the substrate and one of the film.", "interface_dipole_eV": "How far joining raises the film's levels against the substrate's, from where a common vacuum level puts them."}, "search": ["the learned potential PET-MAD, with D3's dispersion, relaxed 32 placings, and has a work of separation of 1.43 J/m² for this one", "YScO₃ ends, before relaxing and in one cell of its face, in O₂, YO at 0.8 Å, Sc₂ at 1.1 Å, YO at 1.4 Å", "Mg₂Ge ends, before relaxing and in one cell of its face, in Mg₂Ge, Mg₂Ge at 2.2 Å"], "other_endings": [], "bonding": "shortest distance across 1.99 Å (Mg–O, the film's atom first); contacts within 1.17 times their covalent radii and 0.7 Å of both atoms' shortest: Mg–O 7.0 per nm² at 1.99–2.11 Å, Ge–Sc 2.3 per nm² at 2.80–3.06 Å, Ge–Y 2.3 per nm² at 3.00–3.17 Å", "structure": {"cell_A": [[0.0, 7.888, 0.0], [-10.834, 0.0, 0.0], [0.0, 0.0, 56.0]], "symbols": "O O Y O Sc Sc O Y O O O O Y O Sc Sc O Y O O O O Y O Sc Sc O Y O O O O Y O Sc Sc O Y O O O O Y O Sc Sc O Y O O O O Y O Sc Sc O Y O O O O Y O Sc Sc O Y O O O O Y O Sc Sc O Y O O O O Y O Sc Sc O Y O O O O Y O Sc Sc O Y O O O O Y O Sc Sc O Y O O O O Y O Sc Sc O Y O O O O Y O Sc Sc O Y O O O O Y O Sc Sc O Y O O Mg Mg Ge Mg Mg Ge Mg Mg Ge Mg Mg Ge Mg Mg Ge Mg Mg Ge Mg Mg Ge Mg Mg Ge Mg Mg Ge Mg Mg Ge Mg Mg Ge Mg Mg Ge Mg Mg Ge Mg Mg Ge Mg Mg Ge Mg Mg Ge Mg Mg Ge Mg Mg Ge Mg Mg Ge Mg Mg Ge Mg Mg Ge Mg Mg Ge Mg Mg Ge Mg Mg Ge Mg Mg Ge Mg Mg Ge Mg Mg Ge Mg Mg Ge Mg Mg Ge Mg Mg Ge", "substrate_atoms": 140, "positions_from_the_learned_potential_A": [[-1.98, 3.81, 7.57], [-1.98, 0.14, 7.57], [-2.62, 5.92, 8.24], [-4.84, 1.97, 8.02], [-5.59, 0.12, 8.43], [-5.59, 3.83, 8.43], [-0.51, 5.92, 8.58], [-2.76, 1.98, 8.58], [-3.84, 4.49, 9.53], [-3.84, 7.35, 9.53], [-1.02, 3.44, 10.17], [-1.02, 0.51, 10.18], [-5.27, 5.92, 10.84], [-3.43, 1.97, 10.85], [-2.74, 0.02, 11.21], [-2.74, 3.92, 11.21], [-2.03, 5.92, 11.46], [-0.11, 1.97, 11.6], [-4.37, 4.48, 12.36], [-4.37, 7.35, 12.36], [-1.68, 3.41, 12.97], [-1.68, 0.53, 12.97], [-2.81, 5.92, 13.71], [-4.71, 1.97, 13.74], [-5.42, 0.0, 14.07], [-5.42, 3.94, 14.07], [-0.7, 5.92, 14.4], [-2.61, 1.97, 14.43], [-3.73, 4.48, 15.17], [-3.73, 7.36, 15.17], [-1.03, 3.41, 15.83], [-1.03, 0.53, 15.83], [-5.31, 5.92, 16.56], [-3.41, 1.97, 16.6], [-2.71, 0.0, 16.93], [-2.71, 3.94, 16.93], [-2.01, 5.92, 17.25], [-0.1, 1.97, 17.29], [-4.39, 4.48, 18.03], [-4.39, 7.36, 18.03], [-1.68, 3.41, 18.68], [-1.68, 0.53, 18.68], [-2.81, 5.92, 19.42], [-4.71, 1.97, 19.46], [-5.42, 0.0, 19.79], [-5.42, 3.94, 19.79], [-0.7, 5.92, 20.11], [-2.61, 1.97, 20.15], [-3.73, 4.48, 20.89], [-3.73, 7.36, 20.89], [-1.02, 3.5, 21.56], [-1.06, 0.57, 21.5], [-5.29, 5.94, 22.26], [-3.35, 2.01, 22.45], [-2.68, 7.84, 22.63], [-2.68, 4.02, 22.65], [-1.98, 5.94, 23.08], [-0.13, 2.02, 22.94], [-4.36, 4.54, 23.82], [-4.38, 7.34, 23.78], [-1.53, 3.5, 24.36], [-1.58, 0.58, 24.26], [-2.86, 5.9, 25.37], [-4.92, 1.96, 25.06], [-5.39, 0.01, 25.51], [-5.39, 3.94, 25.43], [-0.73, 5.93, 26.02], [-2.79, 2.0, 25.43], [-3.56, 3.88, 26.39], [-3.51, 0.09, 26.36], [-7.4, 3.81, 7.57], [-7.4, 0.14, 7.57], [-8.04, 5.92, 8.24], [-10.26, 1.97, 8.02], [-0.17, 0.12, 8.43], [-0.17, 3.83, 8.43], [-5.92, 5.92, 8.58], [-8.18, 1.98, 8.58], [-9.26, 4.49, 9.53], [-9.26, 7.35, 9.53], [-6.43, 3.44, 10.17], [-6.43, 0.51, 10.18], [-10.69, 5.92, 10.84], [-8.84, 1.97, 10.85], [-8.16, 0.02, 11.21], [-8.16, 3.92, 11.21], [-7.45, 5.92, 11.46], [-5.53, 1.97, 11.6], [-9.79, 4.48, 12.36], [-9.79, 7.35, 12.36], [-7.1, 3.41, 12.97], [-7.1, 0.53, 12.97], [-8.23, 5.92, 13.71], [-10.13, 1.97, 13.74], [0.0, 0.0, 14.07], [0.0, 3.94, 14.07], [-6.12, 5.92, 14.4], [-8.02, 1.97, 14.43], [-9.15, 4.48, 15.17], [-9.15, 7.36, 15.17], [-6.44, 3.41, 15.83], [-6.44, 0.53, 15.83], [-10.73, 5.92, 16.56], [-8.83, 1.97, 16.6], [-8.13, 0.0, 16.93], [-8.13, 3.94, 16.93], [-7.42, 5.92, 17.25], [-5.52, 1.97, 17.29], [-9.81, 4.48, 18.03], [-9.81, 7.36, 18.03], [-7.1, 3.41, 18.68], [-7.1, 0.53, 18.68], [-8.23, 5.92, 19.42], [-10.13, 1.97, 19.46], [0.0, 0.0, 19.79], [0.0, 3.94, 19.79], [-6.12, 5.92, 20.11], [-8.02, 1.97, 20.15], [-9.15, 4.48, 20.89], [-9.15, 7.36, 20.89], [-6.46, 3.39, 21.49], [-6.44, 0.47, 21.54], [-10.73, 5.84, 22.25], [-8.78, 1.95, 22.38], [-8.12, 7.83, 22.59], [-8.09, 3.96, 22.63], [-7.37, 5.89, 23.0], [-5.53, 1.95, 22.91], [-9.74, 4.5, 23.78], [-9.79, 7.28, 23.71], [-6.97, 3.32, 24.24], [-7.11, 0.34, 24.4], [-8.16, 6.0, 25.18], [-10.24, 1.95, 25.08], [-10.82, 7.78, 25.32], [-10.7, 3.96, 25.54], [-6.03, 5.87, 26.05], [-8.16, 1.91, 25.53], [-8.62, 4.15, 26.29], [-9.21, 7.59, 26.45], [-0.79, 1.93, 48.34], [-2.48, 7.43, 48.34], [-3.44, 2.05, 48.43], [-4.32, 0.76, 46.19], [-2.56, 3.35, 46.19], [-3.44, 6.0, 46.22], [-0.72, 2.05, 43.92], [-2.55, 7.31, 43.92], [-3.44, 2.05, 43.92], [-4.34, 0.74, 41.67], [-2.55, 3.37, 41.67], [-3.44, 6.0, 41.67], [-0.72, 2.05, 39.43], [-2.55, 7.31, 39.43], [-3.44, 2.05, 39.43], [-4.34, 0.74, 37.18], [-2.55, 3.37, 37.18], [-3.44, 6.0, 37.18], [-0.72, 2.05, 34.94], [-2.55, 7.31, 34.94], [-3.44, 2.05, 34.94], [-4.37, 0.76, 32.68], [-2.52, 3.36, 32.7], [-3.45, 6.0, 32.79], [-0.77, 1.97, 30.44], [-2.46, 7.35, 30.65], [-3.45, 2.06, 30.5], [-4.04, 0.54, 28.29], [-2.82, 3.6, 28.27], [-3.36, 6.02, 28.7], [-4.4, 4.56, 48.34], [-6.09, 2.17, 48.34], [-7.05, 4.68, 48.43], [-7.94, 3.39, 46.19], [-6.17, 5.98, 46.19], [-7.05, 0.74, 46.22], [-4.34, 4.68, 43.92], [-6.16, 2.06, 43.92], [-7.05, 4.68, 43.92], [-7.95, 3.37, 41.67], [-6.16, 6.0, 41.67], [-7.05, 0.74, 41.67], [-4.34, 4.68, 39.43], [-6.16, 2.06, 39.43], [-7.05, 4.68, 39.43], [-7.95, 3.37, 37.18], [-6.16, 6.0, 37.18], [-7.05, 0.74, 37.18], [-4.34, 4.68, 34.94], [-6.16, 2.06, 34.94], [-7.05, 4.68, 34.94], [-7.95, 3.39, 32.63], [-6.2, 6.05, 32.69], [-7.05, 0.78, 32.69], [-4.38, 4.67, 30.62], [-6.12, 2.15, 30.33], [-7.12, 4.74, 30.33], [-8.33, 3.59, 28.17], [-5.93, 6.06, 28.1], [-6.77, 1.01, 28.07], [-8.01, 7.19, 48.34], [-9.7, 4.8, 48.34], [-10.66, 7.31, 48.43], [-0.71, 6.02, 46.19], [-9.78, 0.72, 46.19], [-10.66, 3.37, 46.22], [-7.95, 7.31, 43.92], [-9.77, 4.68, 43.92], [-10.66, 7.31, 43.92], [-0.72, 6.0, 41.67], [-9.77, 0.74, 41.67], [-10.66, 3.37, 41.67], [-7.95, 7.31, 39.43], [-9.77, 4.68, 39.43], [-10.66, 7.31, 39.43], [-0.72, 6.0, 37.18], [-9.77, 0.74, 37.18], [-10.66, 3.37, 37.18], [-7.95, 7.31, 34.94], [-9.77, 4.68, 34.94], [-10.66, 7.31, 34.94], [-0.69, 5.96, 32.71], [-9.74, 0.71, 32.65], [-10.65, 3.33, 32.72], [-7.82, 7.36, 30.39], [-9.92, 4.62, 30.43], [-10.58, 7.25, 30.38], [-0.79, 5.83, 28.09], [-9.47, 0.6, 28.21], [-0.15, 3.06, 28.2]], "relaxed_positions_A": [[-1.98, 3.81, 7.57], [-1.98, 0.14, 7.57], [-2.62, 5.92, 8.24], [-4.84, 1.97, 8.02], [-5.59, 0.12, 8.43], [-5.59, 3.83, 8.43], [-0.51, 5.92, 8.58], [-2.76, 1.98, 8.58], [-3.84, 4.49, 9.53], [-3.84, 7.35, 9.53], [-1.02, 3.44, 10.17], [-1.02, 0.51, 10.18], [-5.27, 5.92, 10.84], [-3.43, 1.97, 10.85], [-2.74, 0.02, 11.21], [-2.74, 3.92, 11.21], [-2.03, 5.92, 11.46], [-0.11, 1.97, 11.6], [-4.37, 4.48, 12.36], [-4.37, 7.35, 12.36], [-1.68, 3.41, 12.97], [-1.68, 0.53, 12.97], [-2.81, 5.92, 13.71], [-4.71, 1.97, 13.74], [-5.42, 0.0, 14.07], [-5.42, 3.94, 14.07], [-0.7, 5.92, 14.4], [-2.61, 1.97, 14.43], [-3.73, 4.48, 15.17], [-3.73, 7.36, 15.17], [-1.03, 3.41, 15.83], [-1.03, 0.53, 15.83], [-5.31, 5.92, 16.56], [-3.41, 1.97, 16.6], [-2.71, 0.0, 16.93], [-2.71, 3.94, 16.93], [-2.01, 5.92, 17.25], [-0.1, 1.97, 17.29], [-4.39, 4.48, 18.03], [-4.39, 7.36, 18.03], [-1.68, 3.41, 18.68], [-1.68, 0.53, 18.68], [-2.81, 5.92, 19.42], [-4.71, 1.97, 19.46], [-5.42, 0.0, 19.79], [-5.42, 3.94, 19.79], [-0.7, 5.92, 20.11], [-2.61, 1.97, 20.15], [-3.73, 4.48, 20.89], [-3.73, 7.36, 20.89], [-1.02, 3.52, 21.54], [-1.07, 0.59, 21.47], [-5.29, 5.95, 22.27], [-3.35, 2.02, 22.41], [-2.68, 7.84, 22.65], [-2.68, 4.03, 22.69], [-1.97, 5.95, 23.05], [-0.14, 2.03, 22.96], [-4.36, 4.56, 23.82], [-4.42, 7.42, 23.72], [-1.52, 3.5, 24.35], [-1.57, 0.59, 24.25], [-2.86, 5.87, 25.52], [-4.88, 1.97, 25.04], [-5.37, 0.02, 25.51], [-5.37, 3.93, 25.44], [-0.71, 5.92, 26.04], [-2.76, 2.0, 25.48], [-3.55, 3.87, 26.41], [-3.5, 0.09, 26.35], [-7.4, 3.81, 7.57], [-7.4, 0.14, 7.57], [-8.04, 5.92, 8.24], [-10.26, 1.97, 8.02], [-0.17, 0.12, 8.43], [-0.17, 3.83, 8.43], [-5.92, 5.92, 8.58], [-8.18, 1.98, 8.58], [-9.26, 4.49, 9.53], [-9.26, 7.35, 9.53], [-6.43, 3.44, 10.17], [-6.43, 0.51, 10.18], [-10.69, 5.92, 10.84], [-8.84, 1.97, 10.85], [-8.16, 0.02, 11.21], [-8.16, 3.92, 11.21], [-7.45, 5.92, 11.46], [-5.53, 1.97, 11.6], [-9.79, 4.48, 12.36], [-9.79, 7.35, 12.36], [-7.1, 3.41, 12.97], [-7.1, 0.53, 12.97], [-8.23, 5.92, 13.71], [-10.13, 1.97, 13.74], [0.0, 0.0, 14.07], [0.0, 3.94, 14.07], [-6.12, 5.92, 14.4], [-8.02, 1.97, 14.43], [-9.15, 4.48, 15.17], [-9.15, 7.36, 15.17], [-6.44, 3.41, 15.83], [-6.44, 0.53, 15.83], [-10.73, 5.92, 16.56], [-8.83, 1.97, 16.6], [-8.13, 0.0, 16.93], [-8.13, 3.94, 16.93], [-7.42, 5.92, 17.25], [-5.52, 1.97, 17.29], [-9.81, 4.48, 18.03], [-9.81, 7.36, 18.03], [-7.1, 3.41, 18.68], [-7.1, 0.53, 18.68], [-8.23, 5.92, 19.42], [-10.13, 1.97, 19.46], [0.0, 0.0, 19.79], [0.0, 3.94, 19.79], [-6.12, 5.92, 20.11], [-8.02, 1.97, 20.15], [-9.15, 4.48, 20.89], [-9.15, 7.36, 20.89], [-6.46, 3.37, 21.47], [-6.46, 0.48, 21.51], [-10.73, 5.83, 22.27], [-8.8, 1.94, 22.37], [-8.13, 7.84, 22.6], [-8.08, 3.95, 22.65], [-7.37, 5.89, 22.99], [-5.52, 1.92, 22.92], [-9.74, 4.48, 23.77], [-9.79, 7.27, 23.71], [-6.95, 3.3, 24.24], [-7.1, 0.36, 24.39], [-8.13, 6.02, 25.19], [-10.24, 1.95, 25.08], [-10.82, 7.78, 25.33], [-10.67, 3.95, 25.57], [-6.0, 5.88, 26.03], [-8.15, 1.9, 25.55], [-8.6, 4.16, 26.28], [-9.19, 7.6, 26.43], [-0.78, 1.92, 48.39], [-2.47, 7.43, 48.38], [-3.43, 2.04, 48.47], [-4.31, 0.75, 46.23], [-2.55, 3.34, 46.23], [-3.43, 5.99, 46.27], [-0.71, 2.04, 43.97], [-2.53, 7.31, 43.97], [-3.43, 2.05, 43.97], [-4.33, 0.73, 41.72], [-2.53, 3.36, 41.72], [-3.43, 5.99, 41.72], [-0.71, 2.04, 39.47], [-2.53, 7.31, 39.47], [-3.43, 2.05, 39.47], [-4.33, 0.73, 37.23], [-2.53, 3.36, 37.23], [-3.43, 5.99, 37.23], [-0.71, 2.04, 34.98], [-2.53, 7.31, 34.98], [-3.43, 2.05, 34.98], [-4.36, 0.74, 32.73], [-2.51, 3.36, 32.75], [-3.43, 5.99, 32.83], [-0.77, 1.96, 30.48], [-2.47, 7.31, 30.66], [-3.43, 2.04, 30.53], [-4.04, 0.54, 28.32], [-2.82, 3.57, 28.32], [-3.35, 6.01, 28.65], [-4.39, 4.55, 48.39], [-6.08, 2.17, 48.38], [-7.04, 4.67, 48.47], [-7.93, 3.38, 46.23], [-6.16, 5.97, 46.23], [-7.04, 0.73, 46.27], [-4.33, 4.67, 43.97], [-6.15, 2.05, 43.97], [-7.04, 4.68, 43.97], [-7.94, 3.36, 41.72], [-6.15, 5.99, 41.72], [-7.04, 0.73, 41.72], [-4.33, 4.67, 39.47], [-6.15, 2.05, 39.47], [-7.04, 4.68, 39.47], [-7.94, 3.36, 37.23], [-6.15, 5.99, 37.23], [-7.04, 0.73, 37.23], [-4.33, 4.67, 34.98], [-6.15, 2.05, 34.98], [-7.04, 4.68, 34.98], [-7.94, 3.37, 32.69], [-6.17, 6.04, 32.74], [-7.04, 0.77, 32.71], [-4.34, 4.68, 30.64], [-6.1, 2.14, 30.37], [-7.1, 4.73, 30.34], [-8.31, 3.6, 28.17], [-5.94, 6.09, 28.11], [-6.74, 1.04, 28.05], [-8.0, 7.18, 48.39], [-9.69, 4.8, 48.38], [-10.65, 7.3, 48.47], [-0.7, 6.01, 46.23], [-9.77, 0.71, 46.23], [-10.65, 3.36, 46.27], [-7.94, 7.3, 43.97], [-9.76, 4.68, 43.97], [-10.65, 7.3, 43.97], [-0.71, 5.99, 41.72], [-9.76, 0.73, 41.72], [-10.65, 3.36, 41.72], [-7.94, 7.3, 39.47], [-9.76, 4.68, 39.47], [-10.65, 7.3, 39.47], [-0.71, 5.99, 37.23], [-9.76, 0.73, 37.23], [-10.65, 3.36, 37.23], [-7.94, 7.3, 34.98], [-9.76, 4.68, 34.98], [-10.65, 7.3, 34.98], [-0.68, 5.95, 32.75], [-9.73, 0.7, 32.7], [-10.64, 3.32, 32.74], [-7.82, 7.35, 30.45], [-9.87, 4.62, 30.5], [-10.57, 7.24, 30.39], [-0.76, 5.8, 28.14], [-9.46, 0.58, 28.22], [-0.14, 3.02, 28.19]], "largest_force_eV_per_A": 0.02}, "run_times": ["structure search with the learned potential PET-MAD and D3 (230 atoms): 464 s on 16 vCPUs (AMD EPYC).", "r²SCAN+rVV10 potentials and edges of a bulk crystal in our DFT code, 2 runs (3 to 20 atoms): 4 to 13 s each on 16 vCPUs (AMD EPYC).", "HSE06 band edges of a bulk crystal in our DFT code (20 atoms): 14 s on 60 vCPUs (AMD EPYC).", "HSE06 band edges of a bulk crystal in our DFT code (3 atoms): 9 s on 16 vCPUs (AMD EPYC).", "r²SCAN+rVV10 relaxation of a slab in our DFT code, 3 runs (90 to 230 atoms): 63 to 1,173 s each on 16 vCPUs (AMD EPYC, Intel Xeon).", "r²SCAN+rVV10 single point of a slab in our DFT code, 3 runs (90 to 230 atoms): 37 to 705 s each on 16 vCPUs (AMD EPYC, Intel Xeon)."]}